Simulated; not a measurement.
{"series": "Wet etching by H₂O₂ with F⁻, as an oxidant, with 3 further water molecules: Ge(SiH₃)–SiH₃, with H or OH on the centre", "what_changes": "the number of OH groups on the centre", "about": "These values are gathered from the members' own records, and the series may have further members that aren't given here. A pair of members is compared in the methods that have both. The methods disagree on it if two put it in opposite orders, each by more than any stated margin, and it's otherwise too close to tell if one is within that margin. Signs are counted likewise. A percentage is null where the mean size is within the margin. Agreement between methods doesn't show that they're right.", "quantities": [{"quantity": "the free-energy barrier at 25 °C, in kJ/mol, as the largest rise from the separate reactants, their complex or an intermediate", "methods_and_checks": ["Each cluster is a free molecule, whose name gives the bond that breaks after a dash, or as atoms 1 and 2 of its SMILES, and one step's rate isn't a film's etch rate. The functionals' values are def2-TZVPD single points by PySCF 2.15.1, in SMD water unless another continuum is named, on B3LYP-D4's structures, which a learned potential proposed, and with B3LYP-D4's vibrations. Any CCSD(T) is Psi4 1.11's DLPNO, with MP2's correction to the basis limit and ωB97M-V's solvation. The separate reactants are the cluster alone, and the etchant with its waters, each at 1 mol/L but for water, which is pure. Every method's barrier is along the path whose top is the lowest found by ωB97M-V, though it may start from a minimum beside that path, and every method's highest free energy is on that same path, which needn't be the lowest by the other methods. These calculations missed their check against measurements. ωB97M-V's barriers are 13 kJ/mol (17%) off on average for molecules in water, and order 49 of 53 clearly different pairs rightly, but its differences are about as far off as the measured ones are large. Against films' etch rates it's 27 kJ/mol (30%) off for Si, Ge and their compounds, and 44 (54%) too low for metals' oxides. It orders only 24 of 35 clear pairs of films rightly, and wrongly makes nitride faster than silica in dilute HF, and Ge slower than Si in H₂O₂.", "In our oxidations by peroxides, ωB97M-V is on average 14 kJ/mol (about 12% of the barrier) above CCSD(T) at 100 highest saddles whose O–O is over 1.7 Å, by up to 49, but on average level with it at 292 shorter ones. So a barrier with a long O–O is probably too high, and its choice between two mechanisms with unlike O–O lengths is unreliable.", "The products' complex is the lowest oxidised form that was found, which may lie further steps beyond the last saddle.", "The etchant's parts start together, and the cost of bringing them together from a dilute bath is left out."], "members": [{"member": "GeH₂(SiH₃)–SiH₃", "note": "Oxidation in several steps. Its zero leaves out the coming together of F⁻ and H₂O₂ from a dilute bath, whose free energy is −6 kJ/mol by ωB97M-V at 1 mol/L, from three waters round each.", "ωB97M-V": 112.1, "PBE0-D3(BJ)": 112.2, "r²SCAN-D4": 82.3, "LC-ωPBE-D3(BJ)": 156.1, "ωB97M-V in C-PCM": 102.4}, {"member": "GeH(SiH₃)(OH)–SiH₃", "note": "Oxidation in several steps. Its zero leaves out the coming together of F⁻ and H₂O₂ from a dilute bath, whose free energy is −6 kJ/mol by ωB97M-V at 1 mol/L, from three waters round each.", "ωB97M-V": 107.0, "PBE0-D3(BJ)": 97.7, "r²SCAN-D4": 69.4, "LC-ωPBE-D3(BJ)": 141.8, "ωB97M-V in C-PCM": 99.7}, {"member": "Ge(SiH₃)(OH)₂–SiH₃", "note": "Oxidation in several steps. Its zero leaves out the coming together of F⁻ and H₂O₂ from a dilute bath, whose free energy is −6 kJ/mol by ωB97M-V at 1 mol/L, from three waters round each.", "ωB97M-V": 86.0, "PBE0-D3(BJ)": 81.9, "r²SCAN-D4": 67.8, "LC-ωPBE-D3(BJ)": 128.3, "ωB97M-V in C-PCM": 71.5}], "agreement": {"margin": 4.0, "all methods": {"on_each_member's_sign": {"agree": 3, "disagree": 0}, "on_each_pair's_order": {"agree": 1, "disagree": 0, "too_close_to_tell": 2}}, "PBE0-D3(BJ) against ωB97M-V": {"on_each_member's_sign": {"agree": 3, "disagree": 0}, "on_each_pair's_order": {"agree": 3, "disagree": 0}, "mean_difference": -4.43, "mean_absolute_difference_as_percent_of_the_mean_size": 4.4, "mean_absolute_difference_in_changes_between_members_as_percent_of_their_mean_size": 36.0}, "r²SCAN-D4 against ωB97M-V": {"on_each_member's_sign": {"agree": 3, "disagree": 0}, "on_each_pair's_order": {"agree": 2, "disagree": 0, "too_close_to_tell": 1}, "mean_difference": -28.5, "mean_absolute_difference_as_percent_of_the_mean_size": 28.1, "mean_absolute_difference_in_changes_between_members_as_percent_of_their_mean_size": 74.3}, "LC-ωPBE-D3(BJ) against ωB97M-V": {"on_each_member's_sign": {"agree": 3, "disagree": 0}, "on_each_pair's_order": {"agree": 3, "disagree": 0}, "mean_difference": 40.4, "mean_absolute_difference_as_percent_of_the_mean_size": 39.7, "mean_absolute_difference_in_changes_between_members_as_percent_of_their_mean_size": 35.2}, "ωB97M-V in C-PCM against ωB97M-V": {"on_each_member's_sign": {"agree": 3, "disagree": 0}, "on_each_pair's_order": {"agree": 2, "disagree": 0, "too_close_to_tell": 1}, "mean_difference": -10.5, "mean_absolute_difference_as_percent_of_the_mean_size": 10.3, "mean_absolute_difference_in_changes_between_members_as_percent_of_their_mean_size": 27.6}}}, {"quantity": "the path's highest free energy above the separate reactants at 25 °C, in kJ/mol", "methods_and_checks": ["Each cluster is a free molecule, whose name gives the bond that breaks after a dash, or as atoms 1 and 2 of its SMILES, and one step's rate isn't a film's etch rate. The functionals' values are def2-TZVPD single points by PySCF 2.15.1, in SMD water unless another continuum is named, on B3LYP-D4's structures, which a learned potential proposed, and with B3LYP-D4's vibrations. Any CCSD(T) is Psi4 1.11's DLPNO, with MP2's correction to the basis limit and ωB97M-V's solvation. The separate reactants are the cluster alone, and the etchant with its waters, each at 1 mol/L but for water, which is pure. Every method's barrier is along the path whose top is the lowest found by ωB97M-V, though it may start from a minimum beside that path, and every method's highest free energy is on that same path, which needn't be the lowest by the other methods. These calculations missed their check against measurements. ωB97M-V's barriers are 13 kJ/mol (17%) off on average for molecules in water, and order 49 of 53 clearly different pairs rightly, but its differences are about as far off as the measured ones are large. Against films' etch rates it's 27 kJ/mol (30%) off for Si, Ge and their compounds, and 44 (54%) too low for metals' oxides. It orders only 24 of 35 clear pairs of films rightly, and wrongly makes nitride faster than silica in dilute HF, and Ge slower than Si in H₂O₂.", "In our oxidations by peroxides, ωB97M-V is on average 14 kJ/mol (about 12% of the barrier) above CCSD(T) at 100 highest saddles whose O–O is over 1.7 Å, by up to 49, but on average level with it at 292 shorter ones. So a barrier with a long O–O is probably too high, and its choice between two mechanisms with unlike O–O lengths is unreliable.", "The products' complex is the lowest oxidised form that was found, which may lie further steps beyond the last saddle.", "The etchant's parts start together, and the cost of bringing them together from a dilute bath is left out."], "members": [{"member": "GeH₂(SiH₃)–SiH₃", "ωB97M-V": 112.1, "PBE0-D3(BJ)": 112.2, "r²SCAN-D4": 82.3, "LC-ωPBE-D3(BJ)": 156.1, "ωB97M-V in C-PCM": 102.4}, {"member": "GeH(SiH₃)(OH)–SiH₃", "ωB97M-V": 107.0, "PBE0-D3(BJ)": 97.7, "r²SCAN-D4": 69.4, "LC-ωPBE-D3(BJ)": 141.8, "ωB97M-V in C-PCM": 99.7}, {"member": "Ge(SiH₃)(OH)₂–SiH₃", "ωB97M-V": 86.0, "PBE0-D3(BJ)": 81.9, "r²SCAN-D4": 67.8, "LC-ωPBE-D3(BJ)": 128.3, "ωB97M-V in C-PCM": 71.5}], "agreement": {"margin": 4.0, "all methods": {"on_each_member's_sign": {"agree": 3, "disagree": 0}, "on_each_pair's_order": {"agree": 1, "disagree": 0, "too_close_to_tell": 2}}, "PBE0-D3(BJ) against ωB97M-V": {"on_each_member's_sign": {"agree": 3, "disagree": 0}, "on_each_pair's_order": {"agree": 3, "disagree": 0}, "mean_difference": -4.43, "mean_absolute_difference_as_percent_of_the_mean_size": 4.4, "mean_absolute_difference_in_changes_between_members_as_percent_of_their_mean_size": 36.0}, "r²SCAN-D4 against ωB97M-V": {"on_each_member's_sign": {"agree": 3, "disagree": 0}, "on_each_pair's_order": {"agree": 2, "disagree": 0, "too_close_to_tell": 1}, "mean_difference": -28.5, "mean_absolute_difference_as_percent_of_the_mean_size": 28.1, "mean_absolute_difference_in_changes_between_members_as_percent_of_their_mean_size": 74.3}, "LC-ωPBE-D3(BJ) against ωB97M-V": {"on_each_member's_sign": {"agree": 3, "disagree": 0}, "on_each_pair's_order": {"agree": 3, "disagree": 0}, "mean_difference": 40.4, "mean_absolute_difference_as_percent_of_the_mean_size": 39.7, "mean_absolute_difference_in_changes_between_members_as_percent_of_their_mean_size": 35.2}, "ωB97M-V in C-PCM against ωB97M-V": {"on_each_member's_sign": {"agree": 3, "disagree": 0}, "on_each_pair's_order": {"agree": 2, "disagree": 0, "too_close_to_tell": 1}, "mean_difference": -10.5, "mean_absolute_difference_as_percent_of_the_mean_size": 10.3, "mean_absolute_difference_in_changes_between_members_as_percent_of_their_mean_size": 27.6}}}]}